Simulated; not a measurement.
{"material": "P-6m2 MoP(0001) on P-3m1 Ge₂Sb₂Te₅(0001)", "family": "metals on semiconductors and insulators", "design": {"substrate": "Ge2Sb2Te5", "film": "MoP", "fit": 1}, "method": "One abrupt interface between two stoichiometric slabs in vacuum, at 0 K, with the film strained to the substrate. Indices are on the axes of each space group's standard setting. Each crystal was relaxed beforehand in r²SCAN+rVV10 in VASP. The learned potential PET-MAD ranked its faces and endings, and with D3 chose the arrangement, and but for magnetic metals and some other magnets set the film's thinning and inner displacements and each slab's far face, which DFT holds as they are. r²SCAN+rVV10 in our DFT code (PAW, 480 eV, dipole correction) relaxed up to 6 Å on each side of the interface, and the same atoms of each slab alone, for up to three pairs of endings. The values are those of the pair with the highest work of separation less the cost of its two cuts, which is the potential's less what the bare slabs gain in DFT. Band edges are those of the unstrained bulk crystals in HSE06, plus any spin–orbit shift from r²SCAN in VASP, lined up by the atoms' potentials in each slab's middle, and followed to the interface along any field there.", "check_against_measurements": {"summary": "The barriers were compared with published measurements on 249 pairs, whatever face was measured and with a pair's two barriers related by its measured gap, and were 0.45 eV off for electrons and 0.53 for holes (root mean square), with the largest misses on wide gaps. Their differences between two substrates under one metal beat predicting none, though for electrons only narrowly without the gaps of over 5 eV, but those between two metals on one substrate didn't: they were 0.44 eV off against 0.38, though 70% of those measured at 0.2 eV or more had the right sign. The works were compared with those of 62 pairs, mostly from liquid drops on ceramics or glass and then raised by 28% (the median by which the solid metals' calculated surface energies exceed their liquids' measured surface tensions), and were 0.76 J/m² too high on average, most of all on nitrides, SiC and diamond, and their differences were worse than predicting none (1.04 against 0.54 J/m²). The dipole is unchecked. Where two metals' barriers were calculated to differ by 0.65 eV or more, the measured difference was typically a third of that, so a ranking of metals is the calculation's, and may not hold in real contacts. The 25 electron barriers that were calculated at 0.6 eV or less, with 1.5 eV or more for holes, were 0.5 eV too low on average. About a fifth of the library was added after this comparison: most of its magnets, ordered alloys and semimetals, every crystal of over 24 atoms, and those with Pr, Nd or a noble gas. Eleven electron barriers with those metals, seven of them Cr's, were then 0.77 eV off, or 0.43 without Cr on BN, which was 2.2 eV too low. Three more were stopped unfinished.", "properties": {"electron barrier": {"bar": "missed, with an error in a change of substrate of 0.63 eV, against a bar of 0.40 and 1.31 for predicting no change", "least_change_taken_as_resolved": "0.65 eV"}, "hole barrier": {"bar": "missed, with an error in a change of substrate of 0.80 eV, against a bar of 0.40 and 1.71 for predicting no change", "least_change_taken_as_resolved": "0.8 eV"}}, "failed": {"a barrier's change between two metals on one substrate": "an error of 0.44 eV, against a bar of 0.40 and 0.38 for predicting no change", "work of separation": "an error in a change of 1.04 J/m², against a bar of 0.45 and 0.54 for predicting no change"}}, "known_limit": "Against measurements of liquid metals on crystals with a gap, this method's works of separation did worse than predicting no change. They are those of ideal, clean faces, and can be many times the measured ones, above all on diamond, SiC and nitrides.", "warnings": ["Spin–orbit coupling may close or invert Ge₂Sb₂Te₅'s gap, which these edges don't allow for, so they may be out by a few tenths of an eV.", "Ge₂Sb₂Te₅ is a small ordered cell, which stands for a crystal whose mixed atoms are usually disordered. Its gap and band edges may differ from a random one's by a few tenths of an eV.", "Nothing tests how far the two crystals would react in time, or whether this interface could be grown. Other faces, endings or oxygen contents can give very different values."], "caution": "Some of these results are doubtful; see the notes after them.", "substrate": {"formula": "Ge2Sb2Te5", "space_group": "P-3m1", "lattice_lengths_A": [4.243, 4.243, 17.33], "face": "(0001)", "cells_in_the_ending": 1, "outer_planes_before_relaxing": "Te, Sb at 1.7 Å", "on_the_relaxed_bare_face": "each element's outermost atom lies at a depth of 0.0 Å for Te, 1.7 Å for Sb and 5.4 Å for Ge", "hse06_gap_eV": 0.33, "r2scan_rvv10_gap_without_spin_orbit_coupling_eV": 0.37, "spin_orbit_coupling_included": true, "bare_ionisation_energy_eV": 4.68, "bare_electron_affinity_eV": 4.35}, "film": {"formula": "MoP", "space_group": "P-6m2", "lattice_lengths_A": [3.229, 3.229, 3.18], "face": "(0001)", "cells_in_the_ending": 1, "outer_planes_before_relaxing": "Mo, P at 1.6 Å", "on_the_relaxed_bare_face": "each element's outermost atom lies at a depth of 0.0 Å for Mo and 1.4 Å for P", "note": "The lattice lengths are the unstrained crystal's, and the bare levels the strained film's.", "bare_work_function_eV": 4.25}, "fit": "7 cells of MoP(0001) on 4 of Ge₂Sb₂Te₅(0001), with [1-540] along [11-20], in 62.4 Å² and 128 atoms; the film is strained by −0.7% and −0.7% in the plane and +0.5% along its normal", "values": {"electron_barrier_eV": 0.08, "hole_barrier_eV": 0.26, "work_of_separation_J_per_m2": 2.74, "shortest_distance_across_A": 2.63, "interface_dipole_eV": -0.17}, "standard_errors": {}, "definitions": {"electron_barrier_eV": "The substrate's conduction edge less the Fermi level.", "hole_barrier_eV": "The Fermi level less the substrate's valence edge.", "work_of_separation_J_per_m2": "The energy to part the interface into two relaxed slabs, with the film still strained.", "shortest_distance_across_A": "The shortest distance between an atom of the substrate and one of the film.", "interface_dipole_eV": "How far joining raises the film's levels against the substrate's, from where a common vacuum level puts them."}, "search": ["the learned potential PET-MAD, with D3's dispersion, relaxed 32 placings of 2 pairs of endings, and has a work of separation of 2.16 J/m² for this one", "Ge₂Sb₂Te₅ ends, before relaxing and in one cell of its face, in Te, Sb at 1.7 Å", "MoP ends, before relaxing and in one cell of its face, in Mo, P at 1.6 Å"], "other_endings": [], "bonding": "shortest distance across 2.63 Å (Mo–Te, the film's atom first); contacts within 1.17 times their covalent radii and 0.7 Å of both atoms' shortest: Mo–Te 19.2 per nm² at 2.63–2.77 Å, Mo–Sb 4.8 per nm² at 2.75–2.78 Å", "structure": {"cell_A": [[8.487, 0.0, 0.0], [-4.243, 7.35, 0.0], [0.0, 0.0, 60.48]], "symbols": "Te Sb Te Ge Te Ge Te Sb Te Te Sb Te Ge Te Ge Te Sb Te Te Sb Te Ge Te Ge Te Sb Te Te Sb Te Ge Te Ge Te Sb Te Te Sb Te Ge Te Ge Te Sb Te Te Sb Te Ge Te Ge Te Sb Te Te Sb Te Ge Te Ge Te Sb Te Te Sb Te Ge Te Ge Te Sb Te P Mo P Mo P Mo P Mo P Mo P Mo P Mo P Mo P Mo P Mo P Mo P Mo P Mo P Mo P Mo P Mo P Mo P Mo P Mo P Mo P Mo P Mo P Mo P Mo P Mo P Mo P Mo P Mo", "substrate_atoms": 72, "positions_from_the_learned_potential_A": [[2.12, 1.23, 7.71], [0.01, 0.0, 9.42], [0.0, 2.45, 11.43], [2.12, 1.22, 13.09], [0.0, 0.0, 14.81], [0.0, 2.45, 16.53], [2.12, 1.22, 18.19], [0.0, 0.0, 20.22], [0.0, 2.45, 21.92], [2.12, 1.22, 25.03], [0.0, 0.0, 26.73], [0.0, 2.45, 28.76], [2.12, 1.22, 30.42], [0.0, 0.0, 32.14], [0.0, 2.45, 33.86], [2.14, 1.38, 35.64], [0.09, 0.06, 37.46], [0.06, 2.55, 39.63], [0.0, 4.9, 7.71], [-2.12, 3.68, 9.42], [-2.12, 6.13, 11.43], [0.0, 4.9, 13.09], [-2.12, 3.67, 14.81], [-2.12, 6.12, 16.53], [0.0, 4.9, 18.19], [-2.12, 3.67, 20.22], [-2.12, 6.12, 21.92], [0.0, 4.9, 25.03], [-2.12, 3.67, 26.73], [-2.12, 6.12, 28.76], [0.0, 4.9, 30.42], [-2.12, 3.67, 32.14], [-2.12, 6.12, 33.86], [-0.16, 4.84, 35.65], [6.27, 3.54, 37.5], [-1.74, 5.76, 39.46], [6.37, 1.23, 7.71], [4.25, 0.0, 9.42], [4.25, 2.45, 11.43], [6.36, 1.22, 13.09], [4.24, 0.0, 14.81], [4.24, 2.45, 16.53], [6.36, 1.22, 18.19], [4.24, 0.0, 20.22], [4.24, 2.45, 21.92], [6.36, 1.22, 25.03], [4.24, 0.0, 26.73], [4.24, 2.45, 28.76], [6.36, 1.22, 30.42], [4.24, 0.0, 32.14], [4.24, 2.45, 33.86], [6.48, 1.12, 35.58], [4.2, 0.01, 37.55], [3.74, 2.29, 39.51], [4.25, 4.9, 7.71], [2.13, 3.68, 9.42], [2.12, 6.13, 11.43], [4.24, 4.9, 13.09], [2.12, 3.67, 14.81], [2.12, 6.12, 16.53], [4.24, 4.9, 18.19], [2.12, 3.67, 20.22], [2.12, 6.12, 21.92], [4.24, 4.9, 25.03], [2.12, 3.67, 26.73], [2.12, 6.12, 28.76], [4.24, 4.9, 30.42], [2.12, 3.67, 32.14], [2.12, 6.12, 33.86], [4.25, 4.9, 35.7], [2.07, 3.87, 37.51], [2.18, 6.83, 39.54], [-2.36, 4.67, 52.77], [-2.97, 6.42, 51.17], [-2.36, 4.67, 49.58], [-2.97, 6.42, 47.97], [-2.36, 4.67, 46.37], [-2.96, 6.43, 44.8], [-2.36, 4.68, 43.17], [-3.02, 6.37, 41.71], [3.1, 3.62, 52.77], [2.49, 5.37, 51.17], [3.09, 3.62, 49.58], [2.49, 5.37, 47.97], [3.09, 3.62, 46.37], [2.47, 5.37, 44.8], [3.09, 3.6, 43.17], [2.57, 5.36, 41.71], [5.52, 1.52, 52.77], [4.91, 3.27, 51.17], [5.52, 1.52, 49.58], [4.91, 3.27, 47.97], [5.51, 1.51, 46.37], [4.92, 3.26, 44.8], [5.51, 1.53, 43.08], [4.89, 3.34, 41.7], [0.06, 2.57, 52.77], [-0.54, 4.32, 51.17], [0.06, 2.57, 49.58], [-0.54, 4.32, 47.97], [0.06, 2.57, 46.37], [-0.54, 4.33, 44.78], [0.06, 2.58, 43.12], [-0.6, 4.36, 41.62], [2.49, 0.47, 52.77], [1.88, 2.22, 51.17], [2.49, 0.47, 49.58], [1.88, 2.22, 47.97], [2.5, 0.47, 46.37], [1.88, 2.21, 44.78], [2.49, 0.46, 43.08], [1.93, 2.22, 41.63], [0.67, 5.72, 52.77], [4.31, 0.12, 51.17], [0.67, 5.72, 49.58], [4.3, 0.12, 47.97], [0.66, 5.73, 46.36], [4.3, 0.12, 44.77], [0.67, 5.73, 43.07], [4.32, 0.15, 41.59], [3.7, 6.77, 52.77], [7.34, 1.17, 51.17], [3.7, 6.77, 49.58], [7.34, 1.17, 47.97], [3.69, 6.77, 46.37], [7.32, 1.18, 44.78], [3.69, 6.77, 43.18], [7.33, 1.11, 41.64]], "relaxed_positions_A": [[2.12, 1.23, 7.71], [0.01, 0.0, 9.42], [0.0, 2.45, 11.43], [2.12, 1.22, 13.09], [0.0, 0.0, 14.81], [0.0, 2.45, 16.53], [2.12, 1.22, 18.19], [0.0, 0.0, 20.22], [0.0, 2.45, 21.92], [2.12, 1.22, 25.03], [0.0, 0.0, 26.73], [0.0, 2.45, 28.76], [2.12, 1.22, 30.42], [0.0, 0.0, 32.14], [0.0, 2.45, 33.86], [2.11, 1.29, 35.49], [1.23, -0.18, 37.87], [0.13, 2.47, 40.18], [0.0, 4.9, 7.71], [-2.12, 3.68, 9.42], [-2.12, 6.13, 11.43], [0.0, 4.9, 13.09], [-2.12, 3.67, 14.81], [-2.12, 6.12, 16.53], [0.0, 4.9, 18.19], [-2.12, 3.67, 20.22], [-2.12, 6.12, 21.92], [0.0, 4.9, 25.03], [-2.12, 3.67, 26.73], [-2.12, 6.12, 28.76], [0.0, 4.9, 30.42], [-2.12, 3.67, 32.14], [-2.12, 6.12, 33.86], [-0.0, 4.95, 35.75], [6.02, 4.36, 37.41], [-1.01, 5.75, 40.13], [6.37, 1.23, 7.71], [4.25, 0.0, 9.42], [4.25, 2.45, 11.43], [6.36, 1.22, 13.09], [4.24, 0.0, 14.81], [4.24, 2.45, 16.53], [6.36, 1.22, 18.19], [4.24, 0.0, 20.22], [4.24, 2.45, 21.92], [6.36, 1.22, 25.03], [4.24, 0.0, 26.73], [4.24, 2.45, 28.76], [6.36, 1.22, 30.42], [4.24, 0.0, 32.14], [4.24, 2.45, 33.86], [6.44, 1.25, 35.42], [4.13, 0.12, 37.21], [3.67, 1.83, 40.07], [4.25, 4.9, 7.71], [2.13, 3.68, 9.42], [2.12, 6.13, 11.43], [4.24, 4.9, 13.09], [2.12, 3.67, 14.81], [2.12, 6.12, 16.53], [4.24, 4.9, 18.19], [2.12, 3.67, 20.22], [2.12, 6.12, 21.92], [4.24, 4.9, 25.03], [2.12, 3.67, 26.73], [2.12, 6.12, 28.76], [4.24, 4.9, 30.42], [2.12, 3.67, 32.14], [2.12, 6.12, 33.86], [4.13, 4.79, 35.4], [4.33, 4.84, 40.02], [2.08, 7.06, 40.07], [-2.3, 4.53, 53.24], [-2.91, 6.28, 51.64], [-2.31, 4.54, 50.05], [-2.91, 6.29, 48.45], [-2.31, 4.53, 46.86], [-2.91, 6.28, 45.26], [-2.3, 4.48, 43.64], [-2.83, 6.12, 42.1], [3.15, 3.48, 53.24], [2.55, 5.23, 51.64], [3.15, 3.49, 50.05], [2.54, 5.24, 48.45], [3.14, 3.49, 46.86], [2.55, 5.25, 45.26], [3.12, 3.51, 43.64], [2.62, 5.35, 42.12], [5.58, 1.38, 53.24], [4.97, 3.13, 51.64], [5.57, 1.39, 50.05], [4.97, 3.14, 48.45], [5.57, 1.38, 46.85], [4.96, 3.14, 45.28], [5.58, 1.41, 43.66], [4.83, 3.13, 42.15], [0.12, 2.43, 53.24], [-0.49, 4.18, 51.64], [0.12, 2.44, 50.05], [-0.49, 4.19, 48.45], [0.12, 2.44, 46.86], [-0.49, 4.2, 45.27], [0.14, 2.42, 43.7], [-0.49, 4.18, 42.17], [2.54, 0.33, 53.24], [1.94, 2.08, 51.64], [2.54, 0.34, 50.05], [1.94, 2.09, 48.45], [2.54, 0.33, 46.86], [1.94, 2.07, 45.27], [2.52, 0.31, 43.62], [1.99, 2.07, 42.13], [0.73, 5.58, 53.24], [4.36, -0.02, 51.64], [0.72, 5.59, 50.05], [4.36, -0.01, 48.45], [0.73, 5.59, 46.85], [4.35, -0.01, 45.24], [0.75, 5.59, 43.65], [4.38, 0.02, 42.01], [3.76, 6.63, 53.24], [7.4, 1.03, 51.64], [3.75, 6.64, 50.05], [7.39, 1.04, 48.45], [3.76, 6.64, 46.85], [7.39, 1.03, 45.27], [3.8, 6.67, 43.6], [7.35, 1.06, 42.13]], "largest_force_eV_per_A": 0.022}, "notes_on_the_results": {"warnings": ["The joined cell has rearranged, moving an atom of Sb in Ge₂Sb₂Te₅ by 3.5 Å, and another search could end elsewhere.", "The crystals have begun to react or mix, and the values include that. These atoms have lost at least half of their shortest bonds to their own crystal, and are bonded to the other: 1 Te of Ge₂Sb₂Te₅ (from Sb to Mo) and 1 Sb of Ge₂Sb₂Te₅ (from Te to Mo)."]}, "run_times": ["structure search with the learned potential PET-MAD and D3 (128 atoms): 224 s on 16 vCPUs (AMD EPYC).", "r²SCAN+rVV10 potentials and edges of a bulk crystal in our DFT code (9 atoms): 9 s on 16 vCPUs (AMD EPYC).", "HSE06 band edges of a bulk crystal in our DFT code (9 atoms): 17 s on 16 vCPUs (AMD EPYC).", "r²SCAN+rVV10 relaxation of a slab in our DFT code, 3 runs (56 to 128 atoms): 54 to 2,674 s each on 16 vCPUs (Intel Xeon).", "r²SCAN+rVV10 single point of a slab in our DFT code, 3 runs (56 to 128 atoms): 58 to 529 s each on 16 vCPUs (Intel Xeon)."]}